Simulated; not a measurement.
{"film": "amorphous In–Zn oxide (In:Zn = 1:1)", "defect": "an added N₂ molecule", "method": "Plane-wave PAW DFT in our DFT code, at the one k-point (¼, ¼, ¼) and at the film's own fixed lattice. r²SCAN found the structures, with the middle of a smooth cutoff at 330 eV in the searches and then at 540 eV. HSE06, DD-PBE0 and HISS are single points at those structures, at 510 eV. DD-PBE0 has 1/ε∞ = 0.248 of exact exchange, by the film's calculated ε∞, and HISS is a double range-separated hybrid. An even number of electrons was relaxed without spin, and then tested for a lower magnetic state in r²SCAN, but not in the hybrids. \"HSE06, relaxed\" is no single point, but has each structure converged again in HSE06. At each charge DFT relaxed starting structures about the site. Where a first round of those gave a form of the wanted sort, with an even number of electrons, a learned potential proposed more. The lowest form of that sort was taken, which needn't be the lowest in the cell. Where hops were searched, it then settled, step by step, into any lower minimum that it reaches with its charge kept, either over less than 0.2 eV or, if that minimum is no hop away, by a way no higher than its lowest hop. The film wasn't annealed about it. Only whole, neutral N₂ was searched. The first starts lay within about 3.5 Å of the chosen O, and were followed wherever they relaxed to. No dispersion correction was added, which would lower a molecule's energy in the film. Its turning and rattling are treated as harmonic vibrations, which is crude in a wide void. A hop moves the defect by over 1.5 Å, or changes which anions are bonded to each other. It keeps its charge all the way, and in r²SCAN has a barrier back of at least 0.15 eV. Ways on which the charge leaves for a band weren't aimed at, and don't count. A hop may only cross the void that it's in, and leaving that can take several times as much, so the lowest doesn't show how mobile it is. It starts beside its cell's widest void, so the barriers to leaving that are probably higher than those between narrower places. A hop's barrier is r²SCAN's highest saddle over the start, with no zero-point energy or correction for images. Where it has several, those within 0.1 eV of that one were tested too, and some lower ones, as where its prefactor is large. Its rate adds the waiting time over any of them that lengthens the wait by a quarter or more in some method. An untested one may still be the slowest. A rate is along that one way, and counts no time in any minimum but the start. A hop's end may fall further. A single hop may be undone, so these aren't the activation energies of diffusion. Rates are from harmonic transition-state theory with quantum modes and no thermal expansion, times Skodje and Truhlar's tunnelling factor for a parabolic barrier. A prefactor is one saddle's rate divided by exp(−barrier/kT), so it includes the zero-point energy, which the barrier leaves out. Every method's rate has r²SCAN's prefactor, in which any other mode within 15 cm⁻¹ of zero counts as 15. A hop is a site's lowest of its sort in r²SCAN, even where the defect would sooner ionise. A site has no value where none of that sort was converged, and may have none where its search suggests a lower one, so those that have one needn't be typical. Nor has it one in a method in which the hop is shallow, with a filled level at its start or a counted saddle over the conduction edge or within 0.3 eV of it. Of a site's hops that end with the same sort of bonds among anions, only the lowest counts, and none does where a lower way was left unjoined. Two sites that lead to one form and hop count once. Each quantity is over the sites that have it in all the methods shown, if there are at least four, and a method that lacks over a fifth of its sites isn't shown. Any groups are by the metals about the defect's anion at the start.", "film's_making": "The film is modelled by 7 cubic, periodic and stoichiometric cells of 162 atoms, with no surface and no hydrogen of their own. A learned potential cooled each from a melt, at 10 K/ps from 1,900 to 700 K, at no pressure. 5 more of this film's cells were dropped for beginning to crystallise. r²SCAN relaxed the cells to zero pressure, though a cube keeps a shear stress of about 1 GPa, and aged them: it put a vacancy (neutral, and +2) or a proton at each O, or a hydride beside each metal atom, relaxed, undid that and relaxed again, and kept any form that was over 0.04 eV lower with no O–O or metal–metal bond. A wider search can still find lower ones. A sputtered or ALD film isn't made so, and its structure may differ.", "known_errors": {"hops": "At 14 sites of seven such defects in two compositions, r²SCAN's search was repeated with about twice the starts and paths. Two, of F and Cl in an O's place, found lower starts and hadn't ended. Of the others' 14 lowest barriers, eight stayed within 0.05 eV, and six fell, by 3 to 23%, so a lower hop is often missed. Converged again in cells four times as large, in r²SCAN at the lower cutoff, 13 barriers moved by 0.06 eV (root mean square; 4% of their mean), and one of them by about 20%. Another, which moves 26 atoms, didn't converge there. At the same structures, 94 r²SCAN barriers, none of them O₂'s, differed in VASP by 0.05 eV (root mean square; 4% of their mean), and the oxide ion's by 9%. Against the RPA at the same structures, 131 barriers of F, Cl, N₂ and the oxide ion differed by 8% in r²SCAN, 4% in HSE06, 5% in DD-PBE0 and 14% in HISS (root mean squares, over their mean of 1.3 eV). These defects' prefactors weren't tested, and nor was the harmonic approximation."}, "lab_check": {"hops": "We know of no measured barrier or rate that is surely this defect's, so these values are unchecked."}, "density_g/cm³": 6.32, "sites": "7 in 7 cells, each an O that was chosen beside its cell's widest void", "sites_at_which_a_hop_was_found,_by_charge": {"0": 7}, "the barrier of the lowest hop found at charge 0 (N₂ moves to another place), in eV": {"sites": 6, "mean": {"r²SCAN": 1.64, "HSE06": 1.62, "DD-PBE0": 1.62, "HISS": 1.65, "HSE06, relaxed": 1.62}, "standard_deviation": {"r²SCAN": 0.79, "HSE06": 0.86, "DD-PBE0": 0.86, "HISS": 0.94, "HSE06, relaxed": 0.84}, "least": {"r²SCAN": 0.71, "HSE06": 0.49, "DD-PBE0": 0.49, "HISS": 0.35, "HSE06, relaxed": 0.52}, "most": {"r²SCAN": 2.9, "HSE06": 2.95, "DD-PBE0": 2.95, "HISS": 3.03, "HSE06, relaxed": 2.94}}, "log10 of the rate per second of the lowest hop found at charge 0 (N₂ moves to another place), at 100 °C": {"sites": 6, "mean": {"r²SCAN": -9.3, "HSE06": -9.0, "DD-PBE0": -9.1, "HISS": -9.6, "HSE06, relaxed": -9.0}, "standard_deviation": {"r²SCAN": 10.7, "HSE06": 11.5, "DD-PBE0": 11.5, "HISS": 12.5, "HSE06, relaxed": 11.3}}, "log10 of the rate per second of the lowest hop found at charge 0 (N₂ moves to another place), at 250 °C": {"sites": 6, "mean": {"r²SCAN": -2.9, "HSE06": -2.7, "DD-PBE0": -2.7, "HISS": -3.1, "HSE06, relaxed": -2.7}, "standard_deviation": {"r²SCAN": 7.6, "HSE06": 8.2, "DD-PBE0": 8.2, "HISS": 8.9, "HSE06, relaxed": 8.1}}, "log10 of the rate per second of the lowest hop found at charge 0 (N₂ moves to another place), at 400 °C": {"sites": 6, "mean": {"r²SCAN": 0.6, "HSE06": 0.8, "DD-PBE0": 0.8, "HISS": 0.5, "HSE06, relaxed": 0.8}, "standard_deviation": {"r²SCAN": 6.0, "HSE06": 6.4, "DD-PBE0": 6.4, "HISS": 6.9, "HSE06, relaxed": 6.3}}}